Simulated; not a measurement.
{"formula": "Ba(PF6)2", "space_group": "P1", "property": "orbital make-up of the electronic states", "method": {"name": "r²SCAN+rVV10, with Löwdin's projections of the states", "program": "our DFT code", "known_error": "In our tests on 61 crystals, our DFT code and VASP agreed within 0.05 eV on a centre and 1 point on a share nine times in ten, but another choice of orbitals often changes a share by 10 to 60% of itself, and typically moves a centre by 0.1 eV, or by 0.3 for an early metal's d and 0.7 for a metal's p."}, "notes": ["Our DFT code projects the states on free atoms' orbitals, made orthogonal by Löwdin's method, and our own script averages over energy, so counts and shares are approximate.", "A shell's centre is the mean energy of the middle 80% of its filled states, over all its element's atoms, and its marks are the means around their 10% and 90% points. Its count includes its share of the bonds, so a formally empty shell has one too.", "What a shell has below the lowest energy that is counted, as in the 2s bands of N, O and F, is left out, so its count can be short.", "Energies are from the valence-band top, and states are counted down to −12 eV, or −17 for Ba 5p. A shell may have gaps between its marks, so its centre is a mean and needn't be a level. Weight in a distant band can pull a mark far out, and the centre too.", "The shares of the highest filled and the lowest empty state are means over any states that are degenerate with them. Those within 0.3 eV can differ, since a flatter band nearby can outweigh that state.", "The empty d shell of Ba is projected on for the shares, and not for the counts.", "The d shell of Ba is wide enough to take in part of the neighbours' states, so its weight in the filled states can be too high.", "These states are calculated without spin–orbit coupling, which would split Ba 5p.", "The remaining notes are on the crystal's structure and ground state.", "The gap of a halide in r²SCAN+rVV10 is typically 25 to 35% too narrow, by our tests."], "caution": "Some of these results are doubtful; see the notes after them.", "values": {"filled_shells": {"Ba 5p": {"electrons_per_atom": 6.0, "centre_eV": -8.73, "lower_mark_eV": -9.0, "upper_mark_eV": -6.8}, "P 3p": {"electrons_per_atom": 0.8, "centre_eV": -5.23, "lower_mark_eV": -5.4, "upper_mark_eV": -4.7}, "F 2p": {"electrons_per_atom": 5.6, "centre_eV": -2.18, "lower_mark_eV": -5.5, "upper_mark_eV": -0.2}}, "shares_within_0.3_eV_of_the_valence_band_top_percent": {"F 2p": 99}, "shares_within_0.3_eV_of_the_conduction_band_bottom_percent": {"F 2p": 13, "Ba 5d": 12, "P 3p": 1, "the rest": 73}, "shares_of_the_highest_filled_state_percent": {"F 2p": 100}, "shares_of_the_lowest_empty_state_percent": {"F 2p": 12, "Ba 5d": 8, "the rest": 79}}, "structure": {"cell": {"a": 4.882, "b": 5.212, "c": 9.228, "alpha": 76.11, "beta": 74.83, "gamma": 61.99}, "sites": [["Ba", "1a", 0, 0, 0], ["P", "1a", 0.3052, 0.31, 0.2643], ["P", "1a", 0.3079, 0.4551, 0.7344], ["F", "1a", -0.031, 0.5045, 0.206], ["F", "1a", 0.0322, 0.5308, 0.8964], ["F", "1a", 0.0827, 0.7476, 0.6496], ["F", "1a", 0.1663, 0.1443, 0.4027], ["F", "1a", 0.2491, 0.5617, 0.3493], ["F", "1a", 0.1457, 0.2701, 0.7053], ["F", "1a", 0.459, 0.6256, 0.7912], ["F", "1a", 0.3771, 1.0622, 0.1544], ["F", "1a", 0.4601, 0.4747, 0.1029], ["F", "1a", 0.5193, 0.1521, 0.8441], ["F", "1a", 0.5766, 0.3668, 0.5955], ["F", "1a", 0.6604, 0.1162, 0.2947]], "relaxed_in": "r²SCAN+rVV10", "starting_structure": "a guess, made by putting other elements into another crystal's structure, and relaxing or resizing it with learned potentials"}, "ground_state": {"method": "r²SCAN+rVV10", "program": "our DFT code", "energy_above_hull_meV_per_atom": 0, "magnetic_order": "none"}, "notes_on_the_results": {"notes": ["The highest energy at which Ba 5p holds most of the states is −8.64 eV, and the next band begins 0.20 eV above that.", "The rest of the states lies in shells that aren't named, such as most elements' outer s, or in no orbital, as between the atoms. At the conduction-band bottom it is so large that the named shells are a poor description. Most metals' empty p shells aren't projected on, so their neighbours' counts and shares take in part of that weight.", "The remaining notes are on the crystal's structure and ground state.", "The crystal's relaxation moved far from the starting structure.", "Learned potentials relaxed some other structures of this formula and put them higher, and DFT didn't calculate them, so one may still be lower."]}, "run_times": {"this_property": ["Our DFT code, r²SCAN+rVV10 single point with density of states, 2 runs (15 atoms, 108 k-points, 1,176-point k-mesh for the density of states): 51 to 73 s each on 16 vCPUs (AMD EPYC).", "Of these, the runs added for the analysis of the shells (methods run: r²SCAN+rVV10) used 14 vCPU-minutes.", "Of these, the runs added for the analysis of the band edges (methods run: r²SCAN+rVV10) used 19 vCPU-minutes.", "A calculation may also rest on runs that weren't added for it."]}}